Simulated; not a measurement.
{"property": "how strain changes a point defect's energies", "host": "bixbyite In2O3", "formula": "In2O3", "defect": "Al on a site of In paired with W on a site of In", "symbol": "Al_In–W_In", "method": "Plane-wave PAW DFT, in a supercell of 160 sites with one k-point away from Γ, Gaussian smearing of 0.01 eV and no symmetry, at 0 K and without vibrations, dispersion or spin–orbit coupling. Each charge starts from its own lowest site, structure and spin, which a search of many sites, rebonded shapes and random moves had found in r²SCAN and HSE06, without strain and with an older build. HSE06 relaxed the atoms to 0.005 eV/Å without strain, and to 0.01 at each strain of the series. DD-r²SCAN and r²SCAN each moved the atoms again, without strain. Each method has its own lattice and elastic constants, and its cutoff's middle is 510 eV in HSE06, 570 eV in DD-r²SCAN and 570 eV in r²SCAN. DD-r²SCAN is a dielectric-dependent global hybrid on r²SCAN, whose 23.2% of exact exchange is the inverse of r²SCAN's optical permittivity. Each relaxed cell was searched for lower electronic states. A strained one starts from the unstrained structure and magnetic order, so another form may come lower under strain. Dipoles come from the stress less the perfect supercell's, averaged over the defect's own symmetry. Charged formation energies have Kumagai and Oba's correction, with r²SCAN's static permittivity and its slope in the strain. Their dipoles take the band edge's own slope, in place of the program's estimated offset.", "known_error": "Against measurements, and as a share of their mean size, HSE06 missed the volumes of 12 dopants in Si, Ge, GaAs and diamond by 20% on average, the pressure shifts of 16 levels in Si, Ge, GaAs and InP by 19%, and the traceless dipoles of 6 defects in Si and diamond by 26%, with every clear sign right. Most of those levels' shifts are largely the band's own. No other host was checked, and so no oxide or nitride.", "definitions": "Strain and stress are positive in tension. The conventional cell's a lies along x and its b in the plane of x and y, and tensors are listed as xx, yy, zz, yz, xz and xy. The elastic dipole is minus the formation energy's slope in the strain, with the atoms' chemical potentials fixed. The relaxation volume is that energy's slope in the pressure, where 1 Å³ is 6.24 meV/GPa. It's the crystal's change of volume at a fixed number of sites. An atom's listed neighbours are only its nearest, and may leave out bonds that are over about a tenth longer. A charged defect's values depend on where its electrons go, and have the Fermi level tied to the valence band's top unless they name the conduction band. Where a strain splits either edge, dipoles and slopes take its mean, while the series takes the highest valence state and the lowest conduction one. Under biaxial strain the crystal is a film on the named plane with a free face, and under uniaxial stress a bar along the named direction with free sides, both by linear elasticity. Slopes are for the printed orientation under each equivalent plane or direction. The series takes at each sign the one that lowers the energy most, as if the defect could turn. The values hold only for the printed form and its copies under the host's symmetry. Any form on an unlike site or along an unlike bond wasn't strained, though it can lie close in energy and have slopes of the other sign.", "notes": ["In HSE06 the correction for the charge's images gives +3 Å³ of the relaxation volume of the charge +3, which is less sure for that."], "host_crystal": {"space_group": "Ia-3", "a_b_c_Å": {"HSE06": [10.139, 10.139, 10.139], "DD-r²SCAN": [10.079, 10.079, 10.079], "r²SCAN": [10.157, 10.157, 10.157]}, "volume_per_atom_Å3": {"HSE06": 13.03, "DD-r²SCAN": 12.8, "r²SCAN": 13.1}, "bulk_modulus_GPa": {"HSE06": 171, "DD-r²SCAN": 186, "r²SCAN": 169}, "elastic_constants_in_HSE06_GPa": {"C11": 260, "C12": 127, "C44": 67}, "band_gap_eV": {"HSE06": 2.64, "DD-r²SCAN": 3.67, "r²SCAN": 1.67}, "gap_under_pressure_meV_per_GPa": {"HSE06": 37.1, "DD-r²SCAN": 35.6, "r²SCAN": 33.7}, "dipole_to_add_per_unit_charge_for_the_conduction_band_in_HSE06_eV": [6.3, 6.3, 6.3, 0.0, 0.0, 0.0]}, "states": [{"charge": 3, "net_spin_μB": 0, "structure_in_HSE06": {"point_group_within_0.1_Å": "1", "in_words": "One W has 4 O at 1.83 to 1.89 Å and 2 O at 2.09 to 2.11 Å, and lies on a site of In, which in the perfect crystal has 6 neighbours at a mean 2.19 Å. One Al has 5 O at 1.82 to 2.00 Å, and lies 0.19 Å from a site of In, which in the perfect crystal has 6 neighbours at a mean 2.19 Å. The host's other largest moves are O by 0.42 Å, O by 0.38 Å, O by 0.37 Å and O by 0.31 Å.", "nearest_atoms_Å": ["W -1.17 -0.12 -1.30", "Al 1.17 0.12 1.30", "O 1.92 -1.28 2.19", "O -0.69 1.33 -0.28", "O -2.51 -1.11 -0.46", "O -2.56 0.75 -2.19", "O -0.55 -1.50 -2.44", "O -0.20 0.84 2.42", "O 2.14 0.85 -0.20", "O 2.37 1.32 2.33", "O 0.08 -1.06 0.10", "O 0.01 0.96 -2.69"]}, "Bader_charges_and_volumes_in_HSE06": "W +3.19 e and 9.0 Å³; Al +2.57 e and 3.7 Å³; the perfect host's In +1.97 e and 12.1 Å³; the perfect host's O -1.32 e and 13.6 Å³", "elastic_dipole_eV": {"HSE06": [-10.3, -11.8, -10.3, 0.1, 0.3, -0.2], "DD-r²SCAN": [-11.2, -12.5, -11.2, 0.2, 0.3, -0.3], "r²SCAN": [-10.1, -11.3, -10.1, 0.0, 0.4, -0.3]}, "relaxation_volume_Å3": {"HSE06": -10.1, "DD-r²SCAN": -10.0, "r²SCAN": -10.0}, "relaxation_volume_with_the_Fermi_level_at_the_conduction_band_Å3": {"HSE06": 7.7, "DD-r²SCAN": 7.1, "r²SCAN": 6.2}, "slopes_of_the_formation_energy": {"meV_per_%_of_biaxial_strain": {"(0 0 1), (1 0 0)": {"HSE06": 120, "DD-r²SCAN": 124, "r²SCAN": 113}, "(0 1 0)": {"HSE06": 91, "DD-r²SCAN": 98, "r²SCAN": 89}}, "meV_per_%_of_strain_under_uniaxial_stress": {"[1 1 0]": {"HSE06": 43, "DD-r²SCAN": 47, "r²SCAN": 42}, "[1 -1 0], [0 1 1]": {"HSE06": 39, "DD-r²SCAN": 40, "r²SCAN": 37}, "[1 0 -1]": {"HSE06": 34, "DD-r²SCAN": 38, "r²SCAN": 35}, "[1 0 1]": {"HSE06": 27, "DD-r²SCAN": 29, "r²SCAN": 25}, "[0 1 -1]": {"HSE06": 42, "DD-r²SCAN": 45, "r²SCAN": 38}}}}], "agreement_of_the_methods": "Each of the defect's volumes and slopes has 3 methods. Of the 9 that aren't close to zero, they agree on every sign, and their range is a median 10% of the largest size.", "series_in_HSE06": {"hydrostatic_pressure": {"volume_change_%": [-1.5, 0.0, 1.5], "pressure_GPa": [2.66, 0.0, -2.47], "band_gap_eV": [2.734, 2.637, 2.543], "charge_+3": {"change_in_formation_energy_meV": [-162, 0, 150], "the_same_at_the_conduction_band_meV": [128, 0, -134], "mean_distance_from_W_to_its_4_nearest_O_Å": [1.864, 1.865, 1.866], "mean_distance_from_Al_to_its_5_nearest_O_Å": [1.922, 1.931, 1.94]}}, "biaxial_strain_on_(0 0 1)_unless_another_is_named": {"strain_%": [-2.0, -1.0, 0.0, 1.0, 2.0], "stress_GPa": [-5.54, -2.7, 0.0, 2.56, 4.99], "volume_change_per_unit_strain": 1.02, "band_gap_eV": [2.72, 2.685, 2.637, 2.558, 2.467], "rise_of_the_valence_top_beyond_its_mean_slope_meV": [38, 15, 0, 13, 33], "charge_+3": {"plane": ["(0 0 1)", "(0 0 1)", null, "(0 1 0)", "(0 1 0)"], "change_in_formation_energy_meV": [-150, -79, 0, 113, 223], "the_same_at_the_conduction_band_meV": [98, 63, 0, -125, -288], "mean_distance_from_W_to_its_4_nearest_O_Å": [1.855, 1.86, 1.865, 1.862, 1.858], "mean_distance_from_Al_to_its_5_nearest_O_Å": [1.918, 1.925, 1.931, 1.937, 1.942]}}, "uniaxial_stress_along_[1 1 0]_unless_another_is_named": {"strain_%": [-1.0, 0.0, 1.0], "stress_GPa": [-1.81, 0.0, 1.74], "volume_change_per_unit_strain": 0.35, "band_gap_eV": [2.654, 2.637, 2.612], "rise_of_the_valence_top_beyond_its_mean_slope_meV": [5, 0, 3], "charge_+3": {"direction": ["[1 1 0]", null, "[1 0 1]"], "change_in_formation_energy_meV": [-29, 0, 29], "the_same_at_the_conduction_band_meV": [20, 0, -47], "mean_distance_from_W_to_its_4_nearest_O_Å": [1.863, 1.865, 1.864], "mean_distance_from_Al_to_its_5_nearest_O_Å": [1.928, 1.931, 1.934]}}}, "run_times": ["HSE06 relaxation and search for lower states of the perfect supercell, in the DFT code (160 atoms): 33 s on one H200.", "HSE06 relaxation and search for lower states, in the DFT code (160 atoms): 39 s on one H100.", "HSE06 relaxations and searches for lower states under strain of the perfect supercell, in the DFT code (160 atoms): 53 s on one H100.", "HSE06 relaxations and searches for lower states under strain of the perfect supercell, in the DFT code, 4 runs (160 atoms): 62 to 116 s each on one H200.", "HSE06 relaxations and searches for lower states under strain, in the DFT code (160 atoms): 255 s on one H100.", "DD-r²SCAN relaxation and search for lower states of the perfect supercell, in the DFT code (160 atoms): 50 s on one H100.", "DD-r²SCAN relaxation and search for lower states, in the DFT code (160 atoms): 47 s on one H100.", "r²SCAN relaxation and search for lower states of the perfect supercell, in the DFT code (160 atoms): 91 s on 16 vCPUs (AMD EPYC).", "r²SCAN relaxation and search for lower states, in the DFT code (160 atoms): 212 s on 16 vCPUs (Intel Xeon 6975P-C)."]}